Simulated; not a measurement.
{"material": "F-43m ZnS(111)A on P2₁/c BaO₂H₂(001)", "family": "junctions of semiconductors and insulators", "design": {"substrate": "BaO2H2", "film": "ZnS", "fit": 1}, "method": "One abrupt interface between two stoichiometric slabs in vacuum, at 0 K, with the film strained to the substrate. Indices are on the axes of each space group's standard setting. Each crystal was relaxed beforehand in r²SCAN+rVV10 in VASP. The learned potential PET-MAD ranked its faces and endings, and with D3 chose the arrangement, and but for magnetic metals and some other magnets set the film's thinning and inner displacements and each slab's far face, which DFT holds as they are. r²SCAN+rVV10 in our DFT code (PAW, 480 eV, dipole correction) relaxed up to 6 Å on each side of the interface, and the same atoms of each slab alone, for up to three pairs of endings. The values are those of the pair with the highest work of separation less the cost of its two cuts, which is the potential's less what the bare slabs gain in DFT. Band edges are those of the unstrained bulk crystals in HSE06, plus any spin–orbit shift from r²SCAN in VASP, lined up by the atoms' potentials in each slab's middle, and followed to the interface along any field there.", "check_against_measurements": {"summary": "The valence offsets were compared with published measurements on 103 pairs, whatever face was measured, and the conduction offsets on 40, many of them derived from measured gaps. They were 0.91 and 0.93 eV off (root mean square). Half of the valence offsets were within 0.38 eV, but 19 missed by over 1 eV, and the worst by 3.9 eV. Sorted afterwards, those with a face that is said to be made neutral by a partly filled plane, or with a warning of a field, did no better than predicting no change, and those with a gap of over 6 eV were about 1.2 eV off. The work and the dipole are unchecked. About a fifth of the library was added after this comparison: most of its magnets, ordered alloys and semimetals, every crystal of over 24 atoms, and those with Pr, Nd or a noble gas.", "properties": {"valence offset": {"bar": "missed, with a mean error in a change of 0.92 eV, against a bar of 0.35 and 1.76 for predicting no change", "least_change_taken_as_resolved": "0.95 eV"}, "conduction offset": {"bar": "missed, with a mean error in a change of 0.70 eV, against a bar of 0.35 and 1.42 for predicting no change", "least_change_taken_as_resolved": "0.95 eV"}}}, "known_limit": "Our DFT code often warns that a k-mesh, which is shifted off Γ, lacks the crystal's symmetry. For 107 bulk crystals with that warning, the HSE06 gaps were within 0.1 eV of VASP's. Its effect on the slabs is untested.", "warnings": ["Only those faces of BaO₂H₂ that have small cells were tried, so it may have one of lower energy.", "Nothing tests how far the two crystals would react in time, or whether this interface could be grown. Other faces, endings or oxygen contents can give very different values."], "caution": "Some of these results are doubtful; see the notes after them.", "substrate": {"formula": "BaO2H2", "space_group": "P2_1/c", "lattice_lengths_A": [6.698, 7.79, 10.963], "face": "(001)", "cells_in_the_ending": 1, "outer_planes_before_relaxing": "BaO, BaO₂H₃ at 0.7 Å, O at 0.9 Å, H at 1.5 Å", "on_the_relaxed_bare_face": "each element's outermost atom lies at a depth of 0.0 Å for H, 0.6 Å for O and 0.9 Å for Ba", "hse06_gap_eV": 6.48, "r2scan_rvv10_gap_without_spin_orbit_coupling_eV": 5.38, "spin_orbit_coupling_included": true, "bare_ionisation_energy_eV": 5.9, "bare_electron_affinity_eV": -0.58}, "film": {"formula": "ZnS", "space_group": "F-43m", "lattice_lengths_A": [5.37, 5.37, 5.37], "face": "(111)A", "cells_in_the_ending": 4, "outer_planes_before_relaxing": "Zn₃, S₄ at 0.8 Å", "on_the_relaxed_bare_face": "each element's outermost atom lies at a depth of 0.0 Å for Zn and 0.1 Å for S", "note": "The lattice lengths are the unstrained crystal's, and the bare levels the strained film's.", "hse06_gap_eV": 3.4, "r2scan_rvv10_gap_without_spin_orbit_coupling_eV": 2.7, "spin_orbit_coupling_included": true, "bare_ionisation_energy_eV": 6.02, "bare_electron_affinity_eV": 2.62}, "fit": "8 cells of ZnS(111)A on 2 of BaO₂H₂(001), with [10-1] along [010], in 104.4 Å² and 288 atoms; the film is strained by +2.6% and +1.8% in the plane and −1.3% along its normal", "values": {"valence_offset_eV": 1.93, "conduction_offset_eV": -1.15, "work_of_separation_J_per_m2": 1.03, "shortest_distance_across_A": 2.04, "interface_dipole_eV": 2.05, "alignment": "straddling (type I), with the lower conduction edge in ZnS and the higher valence edge in ZnS"}, "standard_errors": {}, "definitions": {"valence_offset_eV": "The film's valence edge less the substrate's.", "conduction_offset_eV": "The film's conduction edge less the substrate's.", "work_of_separation_J_per_m2": "The energy to part the interface into two relaxed slabs, with the film still strained.", "shortest_distance_across_A": "The shortest distance between an atom of the substrate and one of the film.", "interface_dipole_eV": "How far joining raises the film's levels against the substrate's, from where a common vacuum level puts them."}, "search": ["the learned potential PET-MAD, with D3's dispersion, relaxed 32 placings of 2 pairs of endings, and has a work of separation of 1.04 J/m² for this one", "BaO₂H₂ ends, before relaxing and in one cell of its face, in BaO, BaO₂H₃ at 0.7 Å, O at 0.9 Å, H at 1.5 Å", "ZnS(111)A is made neutral by a partly filled outer plane, and ends, before relaxing and in 4 cells of its face, in Zn₃, S₄ at 0.8 Å"], "other_endings": ["in the same DFT with ZnS ending in S, Zn₄ at 2.3 Å, which ranks 0.97 J/m² behind: valence offset −1.20 eV, conduction offset −4.27 eV, dipole −0.22 eV and work of separation 0.20 J/m², with a bare ionisation energy of 6.87 eV for ZnS and S–H nearest across (its joined cell's furthest atom, of S, moved 2.41 Å; less sure, for a rearranged joined cell and a rearranged bare slab)"], "bonding": "shortest distance across 2.04 Å (Zn–O, the film's atom first); contacts within 1.17 times their covalent radii and 0.7 Å of both atoms' shortest: Zn–O 5.7 per nm² at 2.04–2.20 Å, S–Ba 6.7 per nm² at 3.20–3.51 Å", "structure": {"cell_A": [[0.0, 7.79, 0.0], [-13.397, 0.0, 0.0], [0.0, 0.0, 56.0]], "symbols": "Ba O H O H O Ba H O H H O H Ba O H O H O Ba Ba O H O H O Ba H O H H O H Ba O H O H O Ba Ba O H O H O Ba H O H H O H Ba O H O H O Ba Ba O H O H O Ba H O H H O H Ba O H O H O Ba Ba O H O H O Ba H O H H O H Ba O H O H O Ba Ba O H O H O Ba H O H H O H Ba O H O H O Ba Ba O H O H O Ba H O H H O H Ba O H O H O Ba Ba O H O H O Ba H O H H O H Ba O H O H O Ba Zn S S S S Zn Zn Zn Zn S S S S Zn Zn Zn Zn S S S S Zn Zn Zn Zn S S S S Zn Zn Zn Zn S S S S Zn Zn Zn Zn S S S S Zn Zn Zn Zn S S S S Zn Zn Zn Zn S S S S Zn Zn Zn Zn S S S S Zn Zn Zn Zn S S S S Zn Zn Zn Zn S S S S Zn Zn Zn Zn S S S S Zn Zn Zn Zn S S S S Zn Zn Zn Zn S S S S Zn Zn Zn Zn S S S S Zn Zn Zn Zn S S S S Zn Zn Zn", "substrate_atoms": 160, "positions_from_the_learned_potential_A": [[-6.4, 3.86, 7.25], [-1.62, 5.3, 7.71], [-4.29, 5.72, 7.51], [-3.87, 3.45, 7.52], [-3.07, 4.01, 7.42], [-4.88, 6.32, 7.98], [-3.27, 0.97, 7.88], [-2.2, 5.84, 8.26], [-0.71, 1.44, 7.81], [-6.56, 1.23, 8.24], [-3.68, 6.61, 9.16], [-2.86, 6.79, 9.68], [-1.41, 2.0, 9.58], [-0.14, 6.75, 9.75], [-5.2, 1.17, 9.73], [-0.58, 3.7, 9.89], [-6.34, 3.96, 9.92], [-5.61, 2.04, 9.83], [-2.06, 2.25, 10.26], [-3.74, 4.28, 10.42], [-3.46, 0.4, 11.8], [-5.2, 6.21, 11.96], [-1.61, 6.04, 12.31], [-0.85, 0.05, 12.31], [-6.64, 7.48, 12.34], [-1.99, 5.15, 12.43], [-0.37, 2.77, 12.45], [-5.79, 5.74, 12.57], [-4.4, 2.83, 12.66], [-3.58, 2.74, 13.21], [-0.7, 5.05, 13.63], [-6.58, 4.96, 14.19], [-5.18, 2.05, 14.27], [-3.91, 5.03, 14.39], [-2.29, 2.64, 14.41], [-4.34, 0.31, 14.51], [-3.43, 7.74, 14.53], [-2.67, 1.75, 14.54], [-5.79, 1.57, 14.88], [-0.82, 7.4, 15.1], [-0.51, 3.5, 16.37], [-2.24, 5.47, 16.59], [-5.36, 5.64, 16.93], [-4.6, 3.85, 16.93], [-3.69, 4.21, 16.96], [-5.74, 6.54, 17.06], [-4.12, 1.13, 17.07], [-2.85, 5.94, 17.19], [-1.45, 1.07, 17.28], [-0.64, 1.15, 17.83], [-4.45, 6.64, 18.26], [-3.63, 6.72, 18.81], [-2.24, 1.85, 18.9], [-0.97, 6.66, 19.02], [-6.04, 1.25, 19.03], [-1.39, 3.58, 19.13], [-0.48, 3.94, 19.15], [-6.42, 2.15, 19.16], [-2.86, 2.32, 19.48], [-4.58, 4.28, 19.73], [-4.3, 0.41, 21.05], [-6.06, 6.28, 21.33], [-2.48, 5.93, 21.43], [-1.63, 0.06, 21.34], [-0.71, 7.54, 21.4], [-2.71, 5.04, 21.74], [-1.18, 2.76, 21.76], [-6.53, 5.58, 21.8], [-5.39, 2.88, 21.82], [-4.64, 2.54, 22.37], [-0.42, 3.53, 24.27], [-0.44, 4.49, 24.1], [-5.91, 1.79, 23.71], [-4.43, 4.5, 23.89], [-3.3, 2.14, 23.19], [-4.77, 7.67, 24.09], [-3.98, 7.1, 24.08], [-3.25, 1.75, 24.08], [-6.6, 1.19, 24.01], [-1.43, 6.94, 23.81], [-13.1, 3.86, 7.25], [-8.31, 5.3, 7.71], [-10.98, 5.72, 7.51], [-10.57, 3.45, 7.52], [-9.77, 4.01, 7.42], [-11.58, 6.32, 7.98], [-9.96, 0.97, 7.88], [-8.9, 5.84, 8.26], [-7.4, 1.44, 7.81], [-13.26, 1.23, 8.24], [-10.38, 6.61, 9.16], [-9.55, 6.79, 9.68], [-8.11, 2.0, 9.58], [-6.84, 6.75, 9.75], [-11.9, 1.17, 9.73], [-7.28, 3.7, 9.89], [-13.04, 3.96, 9.92], [-12.31, 2.04, 9.83], [-8.76, 2.25, 10.26], [-10.44, 4.28, 10.42], [-10.16, 0.4, 11.8], [-11.89, 6.21, 11.96], [-8.31, 6.04, 12.31], [-7.55, 0.05, 12.31], [-13.34, 7.48, 12.34], [-8.69, 5.15, 12.43], [-7.06, 2.77, 12.45], [-12.49, 5.74, 12.57], [-11.09, 2.83, 12.66], [-10.28, 2.74, 13.21], [-7.39, 5.05, 13.63], [-13.28, 4.96, 14.19], [-11.88, 2.05, 14.27], [-10.61, 5.03, 14.39], [-8.99, 2.64, 14.41], [-11.03, 0.31, 14.51], [-10.12, 7.74, 14.53], [-9.37, 1.75, 14.54], [-12.49, 1.57, 14.88], [-7.52, 7.4, 15.1], [-7.21, 3.5, 16.37], [-8.94, 5.47, 16.59], [-12.06, 5.64, 16.93], [-11.3, 3.85, 16.93], [-10.39, 4.21, 16.96], [-12.44, 6.54, 17.06], [-10.82, 1.13, 17.07], [-9.54, 5.94, 17.19], [-8.15, 1.07, 17.28], [-7.33, 1.15, 17.83], [-11.15, 6.64, 18.26], [-10.33, 6.72, 18.81], [-8.94, 1.85, 18.9], [-7.66, 6.66, 19.02], [-12.74, 1.25, 19.03], [-8.09, 3.58, 19.13], [-7.18, 3.94, 19.15], [-13.12, 2.15, 19.16], [-9.56, 2.32, 19.49], [-11.24, 4.28, 19.7], [-11.01, 0.4, 21.0], [-12.76, 6.17, 21.44], [-9.07, 6.02, 21.47], [-8.38, 0.13, 21.44], [-7.46, 7.61, 21.47], [-9.46, 5.16, 21.68], [-7.97, 2.83, 21.79], [-0.04, 5.49, 21.52], [-11.84, 2.88, 21.84], [-11.24, 2.69, 22.58], [-7.8, 3.99, 24.26], [-7.11, 4.64, 24.07], [-12.62, 1.37, 23.78], [-11.3, 5.05, 23.67], [-9.89, 2.77, 23.94], [-11.1, 0.02, 24.54], [-10.76, 7.75, 23.63], [-10.09, 1.81, 23.91], [-0.16, 1.43, 24.0], [-8.22, 7.06, 23.99], [-3.59, 3.09, 48.75], [-1.37, 6.97, 48.07], [-11.37, 1.05, 48.0], [-1.45, 3.08, 47.98], [-11.36, 5.12, 47.99], [-2.39, 0.99, 47.14], [-12.52, 3.09, 47.44], [-2.4, 5.17, 47.14], [-12.7, 6.97, 47.13], [-2.46, 1.12, 44.83], [-12.52, 3.08, 45.04], [-2.47, 5.03, 44.83], [-12.52, 6.97, 44.83], [-10.28, 6.97, 44.16], [-0.22, 5.0, 44.16], [-10.3, 3.08, 44.16], [-0.22, 1.15, 44.16], [-10.28, 6.96, 41.83], [-0.23, 5.02, 41.83], [-10.28, 3.07, 41.83], [-0.23, 1.12, 41.83], [-11.39, 1.12, 41.1], [-1.34, 6.96, 41.1], [-11.39, 5.02, 41.1], [-1.34, 3.07, 41.1], [-11.39, 1.12, 38.77], [-1.34, 6.96, 38.77], [-11.39, 5.02, 38.77], [-1.34, 3.07, 38.77], [-12.5, 3.07, 38.04], [-2.46, 1.12, 38.04], [-12.5, 6.96, 38.04], [-2.46, 5.02, 38.04], [-12.51, 3.07, 35.71], [-2.46, 1.12, 35.71], [-12.51, 6.96, 35.71], [-2.46, 5.02, 35.71], [-0.22, 5.02, 34.98], [-10.27, 6.96, 34.98], [-0.22, 1.12, 34.98], [-10.27, 3.07, 34.98], [-0.23, 5.02, 32.65], [-10.28, 6.96, 32.65], [-0.23, 1.12, 32.65], [-10.28, 3.07, 32.65], [-1.34, 6.96, 31.92], [-11.39, 1.12, 31.92], [-1.34, 3.07, 31.92], [-11.39, 5.02, 31.92], [-1.32, 6.98, 29.57], [-11.37, 1.09, 29.58], [-1.33, 3.09, 29.58], [-11.4, 5.04, 29.59], [-2.42, 1.14, 28.79], [-12.46, 3.06, 28.93], [-2.46, 5.04, 28.84], [-12.5, 6.96, 28.74], [-2.46, 1.23, 26.47], [-12.36, 3.07, 26.6], [-2.57, 5.05, 26.52], [-12.52, 6.92, 26.39], [-0.32, 4.93, 26.17], [-3.63, 7.1, 26.18], [-0.2, 1.19, 26.03], [-10.29, 6.98, 48.75], [-8.07, 3.08, 48.07], [-4.67, 4.94, 48.0], [-8.15, 6.97, 47.98], [-4.66, 1.22, 47.99], [-9.09, 4.88, 47.14], [-5.82, 6.98, 47.44], [-9.1, 1.28, 47.14], [-6.0, 3.08, 47.13], [-9.16, 5.02, 44.83], [-5.82, 6.97, 45.04], [-9.17, 1.14, 44.83], [-5.83, 3.08, 44.83], [-3.58, 3.07, 44.16], [-6.92, 1.11, 44.16], [-3.61, 6.97, 44.16], [-6.92, 5.04, 44.16], [-3.58, 3.07, 41.83], [-6.93, 1.12, 41.83], [-3.58, 6.96, 41.83], [-6.93, 5.02, 41.83], [-4.69, 5.02, 41.1], [-8.04, 3.07, 41.1], [-4.69, 1.12, 41.1], [-8.04, 6.96, 41.1], [-4.69, 5.02, 38.77], [-8.04, 3.07, 38.77], [-4.69, 1.12, 38.77], [-8.04, 6.96, 38.77], [-5.81, 6.96, 38.04], [-9.15, 5.02, 38.04], [-5.81, 3.07, 38.04], [-9.15, 1.12, 38.04], [-5.81, 6.96, 35.71], [-9.16, 5.02, 35.71], [-5.81, 3.07, 35.71], [-9.16, 1.12, 35.71], [-6.92, 1.12, 34.98], [-3.57, 3.07, 34.98], [-6.92, 5.02, 34.98], [-3.57, 6.96, 34.98], [-6.93, 1.12, 32.65], [-3.58, 3.07, 32.65], [-6.93, 5.02, 32.65], [-3.58, 6.96, 32.65], [-8.04, 3.07, 31.92], [-4.69, 5.02, 31.92], [-8.04, 6.96, 31.92], [-4.69, 1.12, 31.92], [-8.04, 3.07, 29.58], [-4.68, 5.03, 29.62], [-8.06, 6.93, 29.61], [-4.66, 1.11, 29.6], [-9.19, 5.01, 28.84], [-5.82, 6.96, 28.95], [-9.12, 1.1, 28.86], [-5.77, 3.06, 28.92], [-9.22, 5.04, 26.5], [-5.9, 6.95, 26.62], [-9.03, 0.99, 26.56], [-5.57, 3.12, 26.62], [-6.81, 1.34, 26.05], [-10.0, 2.94, 26.0], [-6.96, 4.85, 26.24]], "relaxed_positions_A": [[-6.4, 3.86, 7.25], [-1.62, 5.3, 7.71], [-4.29, 5.72, 7.51], [-3.87, 3.45, 7.52], [-3.07, 4.01, 7.42], [-4.88, 6.32, 7.98], [-3.27, 0.97, 7.88], [-2.2, 5.84, 8.26], [-0.71, 1.44, 7.81], [-6.56, 1.23, 8.24], [-3.68, 6.61, 9.16], [-2.86, 6.79, 9.68], [-1.41, 2.0, 9.58], [-0.14, 6.75, 9.75], [-5.2, 1.17, 9.73], [-0.58, 3.7, 9.89], [-6.34, 3.96, 9.92], [-5.61, 2.04, 9.83], [-2.06, 2.25, 10.26], [-3.74, 4.28, 10.42], [-3.46, 0.4, 11.8], [-5.2, 6.21, 11.96], [-1.61, 6.04, 12.31], [-0.85, 0.05, 12.31], [-6.64, 7.48, 12.34], [-1.99, 5.15, 12.43], [-0.37, 2.77, 12.45], [-5.79, 5.74, 12.57], [-4.4, 2.83, 12.66], [-3.58, 2.74, 13.21], [-0.7, 5.05, 13.63], [-6.58, 4.96, 14.19], [-5.18, 2.05, 14.27], [-3.91, 5.03, 14.39], [-2.29, 2.64, 14.41], [-4.34, 0.31, 14.51], [-3.43, 7.74, 14.53], [-2.67, 1.75, 14.54], [-5.79, 1.57, 14.88], [-0.82, 7.4, 15.1], [-0.51, 3.5, 16.37], [-2.24, 5.47, 16.59], [-5.36, 5.64, 16.93], [-4.6, 3.85, 16.93], [-3.69, 4.21, 16.96], [-5.74, 6.54, 17.06], [-4.12, 1.13, 17.07], [-2.85, 5.94, 17.19], [-1.45, 1.07, 17.28], [-0.64, 1.15, 17.83], [-4.45, 6.64, 18.26], [-3.63, 6.72, 18.81], [-2.24, 1.85, 18.9], [-0.97, 6.66, 19.02], [-6.04, 1.25, 19.03], [-1.39, 3.58, 19.13], [-0.48, 3.94, 19.15], [-6.42, 2.15, 19.16], [-2.86, 2.32, 19.48], [-4.58, 4.28, 19.73], [-4.29, 0.41, 21.06], [-6.06, 6.26, 21.29], [-2.47, 5.93, 21.43], [-1.63, 0.05, 21.34], [-0.71, 7.52, 21.4], [-2.71, 5.05, 21.74], [-1.18, 2.77, 21.76], [-6.51, 5.59, 21.82], [-5.39, 2.88, 21.81], [-4.64, 2.55, 22.36], [-0.41, 3.53, 24.27], [-0.43, 4.48, 24.08], [-5.93, 1.8, 23.71], [-4.43, 4.49, 23.9], [-3.29, 2.14, 23.18], [-4.76, 7.68, 24.1], [-3.99, 7.1, 24.06], [-3.24, 1.74, 24.06], [-6.63, 1.21, 24.01], [-1.44, 6.93, 23.81], [-13.1, 3.86, 7.25], [-8.31, 5.3, 7.71], [-10.98, 5.72, 7.51], [-10.57, 3.45, 7.52], [-9.77, 4.01, 7.42], [-11.58, 6.32, 7.98], [-9.96, 0.97, 7.88], [-8.9, 5.84, 8.26], [-7.4, 1.44, 7.81], [-13.26, 1.23, 8.24], [-10.38, 6.61, 9.16], [-9.55, 6.79, 9.68], [-8.11, 2.0, 9.58], [-6.84, 6.75, 9.75], [-11.9, 1.17, 9.73], [-7.28, 3.7, 9.89], [-13.04, 3.96, 9.92], [-12.31, 2.04, 9.83], [-8.76, 2.25, 10.26], [-10.44, 4.28, 10.42], [-10.16, 0.4, 11.8], [-11.89, 6.21, 11.96], [-8.31, 6.04, 12.31], [-7.55, 0.05, 12.31], [-13.34, 7.48, 12.34], [-8.69, 5.15, 12.43], [-7.06, 2.77, 12.45], [-12.49, 5.74, 12.57], [-11.09, 2.83, 12.66], [-10.28, 2.74, 13.21], [-7.39, 5.05, 13.63], [-13.28, 4.96, 14.19], [-11.88, 2.05, 14.27], [-10.61, 5.03, 14.39], [-8.99, 2.64, 14.41], [-11.03, 0.31, 14.51], [-10.12, 7.74, 14.53], [-9.37, 1.75, 14.54], [-12.49, 1.57, 14.88], [-7.52, 7.4, 15.1], [-7.21, 3.5, 16.37], [-8.94, 5.47, 16.59], [-12.06, 5.64, 16.93], [-11.3, 3.85, 16.93], [-10.39, 4.21, 16.96], [-12.44, 6.54, 17.06], [-10.82, 1.13, 17.07], [-9.54, 5.94, 17.19], [-8.15, 1.07, 17.28], [-7.33, 1.15, 17.83], [-11.15, 6.64, 18.26], [-10.33, 6.72, 18.81], [-8.94, 1.85, 18.9], [-7.66, 6.66, 19.02], [-12.74, 1.25, 19.03], [-8.09, 3.58, 19.13], [-7.18, 3.94, 19.15], [-13.12, 2.15, 19.16], [-9.56, 2.32, 19.48], [-11.25, 4.28, 19.7], [-11.0, 0.4, 20.99], [-12.75, 6.17, 21.42], [-9.06, 6.04, 21.48], [-8.39, 0.13, 21.45], [-7.46, 7.6, 21.47], [-9.47, 5.18, 21.68], [-7.97, 2.85, 21.79], [-0.04, 5.49, 21.53], [-11.84, 2.87, 21.83], [-11.27, 2.68, 22.6], [-7.78, 3.97, 24.27], [-7.1, 4.63, 24.06], [-12.62, 1.35, 23.77], [-11.3, 5.06, 23.66], [-9.9, 2.77, 23.93], [-11.08, 0.03, 24.53], [-10.75, 7.76, 23.62], [-10.1, 1.81, 23.9], [-0.16, 1.43, 23.99], [-8.22, 7.04, 24.0], [-3.59, 3.09, 48.76], [-1.37, 6.97, 48.08], [-11.37, 1.05, 48.0], [-1.45, 3.08, 47.99], [-11.36, 5.12, 48.0], [-2.39, 0.98, 47.14], [-12.51, 3.09, 47.44], [-2.4, 5.17, 47.14], [-12.7, 6.97, 47.14], [-2.46, 1.12, 44.84], [-12.52, 3.08, 45.04], [-2.47, 5.03, 44.84], [-12.52, 6.97, 44.84], [-10.28, 6.97, 44.16], [-0.22, 5.0, 44.17], [-10.3, 3.08, 44.17], [-0.22, 1.15, 44.17], [-10.27, 6.96, 41.84], [-0.23, 5.02, 41.84], [-10.27, 3.07, 41.84], [-0.23, 1.12, 41.84], [-11.38, 1.12, 41.11], [-1.34, 6.96, 41.11], [-11.38, 5.02, 41.11], [-1.34, 3.07, 41.11], [-11.39, 1.12, 38.78], [-1.34, 6.96, 38.78], [-11.39, 5.02, 38.78], [-1.34, 3.07, 38.78], [-12.5, 3.07, 38.05], [-2.45, 1.12, 38.05], [-12.5, 6.96, 38.05], [-2.45, 5.02, 38.05], [-12.51, 3.07, 35.72], [-2.46, 1.12, 35.72], [-12.51, 6.96, 35.72], [-2.46, 5.02, 35.72], [-0.22, 5.02, 34.99], [-10.27, 6.96, 34.99], [-0.22, 1.12, 34.99], [-10.27, 3.07, 34.99], [-0.23, 5.02, 32.65], [-10.27, 6.96, 32.65], [-0.23, 1.12, 32.65], [-10.27, 3.07, 32.65], [-1.34, 6.96, 31.92], [-11.38, 1.12, 31.92], [-1.34, 3.07, 31.92], [-11.38, 5.02, 31.92], [-1.32, 6.98, 29.57], [-11.37, 1.09, 29.58], [-1.33, 3.09, 29.58], [-11.4, 5.04, 29.59], [-2.43, 1.14, 28.79], [-12.46, 3.06, 28.94], [-2.46, 5.04, 28.85], [-12.5, 6.96, 28.74], [-2.46, 1.24, 26.46], [-12.36, 3.07, 26.6], [-2.57, 5.06, 26.52], [-12.52, 6.92, 26.38], [-0.32, 4.93, 26.17], [-3.64, 7.1, 26.18], [-0.2, 1.19, 26.02], [-10.29, 6.98, 48.76], [-8.07, 3.08, 48.08], [-4.67, 4.94, 48.0], [-8.15, 6.97, 47.99], [-4.66, 1.22, 48.0], [-9.09, 4.88, 47.14], [-5.82, 6.98, 47.44], [-9.09, 1.28, 47.14], [-6.0, 3.08, 47.14], [-9.16, 5.02, 44.84], [-5.82, 6.97, 45.04], [-9.16, 1.14, 44.84], [-5.82, 3.08, 44.84], [-3.58, 3.07, 44.16], [-6.92, 1.11, 44.17], [-3.6, 6.97, 44.17], [-6.91, 5.04, 44.17], [-3.57, 3.07, 41.84], [-6.92, 1.12, 41.84], [-3.57, 6.96, 41.84], [-6.92, 5.02, 41.84], [-4.69, 5.02, 41.11], [-8.04, 3.07, 41.11], [-4.69, 1.12, 41.11], [-8.04, 6.96, 41.11], [-4.69, 5.02, 38.78], [-8.04, 3.07, 38.78], [-4.69, 1.12, 38.78], [-8.04, 6.96, 38.78], [-5.8, 6.96, 38.05], [-9.15, 5.02, 38.05], [-5.8, 3.07, 38.05], [-9.15, 1.12, 38.05], [-5.81, 6.96, 35.72], [-9.16, 5.02, 35.72], [-5.81, 3.07, 35.72], [-9.16, 1.12, 35.72], [-6.92, 1.12, 34.99], [-3.57, 3.07, 34.99], [-6.92, 5.02, 34.99], [-3.57, 6.96, 34.99], [-6.92, 1.12, 32.65], [-3.57, 3.07, 32.65], [-6.92, 5.02, 32.65], [-3.57, 6.96, 32.65], [-8.04, 3.07, 31.92], [-4.69, 5.02, 31.92], [-8.04, 6.96, 31.92], [-4.69, 1.12, 31.92], [-8.04, 3.07, 29.59], [-4.68, 5.03, 29.62], [-8.06, 6.93, 29.62], [-4.66, 1.11, 29.6], [-9.19, 5.01, 28.84], [-5.82, 6.96, 28.96], [-9.12, 1.1, 28.86], [-5.77, 3.06, 28.93], [-9.22, 5.04, 26.49], [-5.9, 6.95, 26.61], [-9.03, 0.99, 26.56], [-5.57, 3.12, 26.63], [-6.82, 1.36, 26.04], [-9.99, 2.93, 25.99], [-6.96, 4.84, 26.25]], "largest_force_eV_per_A": 0.045}, "notes_on_the_results": {"warnings": ["ZnS's bare levels, and so the dipole, are those of its partly filled plane, and may be far from a real surface's. So may the line-up, where the crystals hardly bond.", "The joined cell has rearranged, moving an atom of H in BaO₂H₂ by 2.3 Å, and another search could end elsewhere.", "Alone, the slab of BaO₂H₂ has rearranged, moving an atom of H by 2.3 Å. Its bare levels are that slab's, and the work is measured against it."]}, "run_times": ["structure search with the learned potential PET-MAD and D3 (288 atoms): 856 s on 16 vCPUs (Intel Xeon).", "r²SCAN+rVV10 potentials and edges of a bulk crystal in our DFT code, 2 runs (2 to 40 atoms): 4 to 20 s each on 16 vCPUs (AMD EPYC).", "HSE06 band edges of a bulk crystal in our DFT code (40 atoms): 34 s on 60 vCPUs (Intel Xeon).", "HSE06 band edges of a bulk crystal in our DFT code (2 atoms): 9 s on 16 vCPUs (Intel Xeon).", "r²SCAN+rVV10 relaxation of a slab in our DFT code, 5 runs (128 to 288 atoms): 61 to 1,598 s each on 16 vCPUs (AMD EPYC, Intel Xeon).", "r²SCAN+rVV10 single point of a slab in our DFT code, 2 runs (288 atoms): 298 to 342 s each on 60 vCPUs (Intel Xeon).", "r²SCAN+rVV10 single point of a slab in our DFT code, 3 runs (128 to 160 atoms): 75 to 179 s each on 16 vCPUs (AMD EPYC)."]}